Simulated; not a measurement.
{"formula": "EuAl4S7", "space_group": "Pmn2_1", "property": "Bader charges", "method": {"name": "r²SCAN, with Bader's analysis of the density", "program": "our DFT code", "known_error": "In our tests on over 100 crystals, our DFT code's and VASP's mean charges of an element differed by 0.01 e in the median, and by about 0.3 e at most, in perchlorates, where our DFT code's match a calculation with all the electrons."}, "notes": ["Sites are numbered by element in the order of the structure's list, and are given only where an element's atoms differ by 0.05 e or more.", "A Bader charge is not an oxidation state: in a salt it's usually smaller, and in an alloy it also counts how the atoms share the space.", "Our own script averages the atoms' charges, and gives any maximum of the density on a bond between two like atoms of a non-metal or metalloid to those atoms.", "The remaining notes are on the crystal's structure and ground state.", "r²SCAN can make the volume of a compound of divalent Eu 5% too small.", "r²SCAN puts europium's filled 4f states too high, so the real gap may be much wider than r²SCAN's.", "r²SCAN can choose the wrong magnetic order, or give one to a crystal that really has none."], "caution": "The crystal's structure or ground state is in some doubt; see the notes after the results.", "values": {"mean_charges_e": {"Eu": 1.58, "Al": 2.35, "S": -1.57}, "charges_of_unlike_sites_e": {"S1": -1.53, "S2": -1.55, "S3": -1.55, "S4": -1.62}, "mean_basin_volumes_Å3": {"Eu": 25.1, "Al": 5.1, "S": 33.3}}, "structure": {"cell": {"a": 14.972, "b": 6.245, "c": 5.964}, "sites": [["Eu", "2a", 0, 0.1045, 0], ["Al", "4b", 0.1199, 0.6599, 0.2962], ["Al", "4b", 0.2488, 0.1746, 0.3085], ["S", "2a", 0, 0.8378, 0.4199], ["S", "4b", 0.1168, 0.315, 0.3922], ["S", "4b", 0.1189, 0.7092, 0.9235], ["S", "4b", 0.248, 0.8237, 0.4222]], "relaxed_in": "r²SCAN", "starting_structure": "a guess, made by putting other elements into another crystal's structure, and relaxing or resizing it with learned potentials"}, "ground_state": {"method": "r²SCAN", "program": "our DFT code", "energy_above_hull_meV_per_atom": 43, "magnetic_order": "ferromagnetic", "kind_of_order_is_decided_in_this_method": false}, "notes_on_the_results": {"notes": ["The remaining notes are on the crystal's structure and ground state.", "The magnetic order is undecided, since the lowest states are too close to rank with confidence.", "The gap depends on the order: in r²SCAN and on the same k-points, another state, with opposed spins and no net moment, has a gap that is 0.10 eV wider."]}, "run_times": {"this_property": ["Our DFT code, r²SCAN single point with Bader charges (24 atoms, 80 k-points, spin-polarised): 56 s on 16 vCPUs (AMD EPYC)."]}}